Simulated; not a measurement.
{"formula": "Na2RaP2", "space_group": "I4/mmm", "property": "band gap", "method": {"name": "HSE06, without phonons or spin–orbit coupling, but for the values that name the coupling", "program": "dft", "known_error": "In our tests on 27 semiconductors to which it gave under 1 eV, HSE06 missed the measured gap by 0.2 eV on average."}, "notes": ["HSE06's band edges were sought on its k-mesh, at points where the ground state's bands lie at or near their edges, and where its own levels pointed to a narrower gap. So a place that symmetry doesn't fix is usually taken from those bands, and is only rough.", "The change that spin–orbit coupling makes to the gap is from HSE06 made self-consistent with it.", "Coordinates of k are in the reciprocal axes of the conventional cell.", "The remaining notes are on the crystal's structure and ground state.", "Nearly all the compounds of Ra from which the hull is built are copies of like elements' compounds, so a missing competing phase is likelier than usual."], "structure": {"cell": {"a": 4.678, "c": 11.582}, "sites": [["Na", "4d", 0, 0.5, 0.25], ["Ra", "2a", 0, 0, 0], ["P", "4e", 0, 0, 0.4009]], "relaxed_in": "r²SCAN+rVV10", "starting_structure": "a guess, made by putting other elements into another crystal's structure, with its cell estimated from like compounds, by learned potentials and a fit to DFT's volumes"}, "values": {"band_gap_eV": 0.9, "gap_type": "indirect", "valence_top_at": "near k = (0.38, 0, 1)", "conduction_bottom_at": "near k = (0, 0, 0.78)", "least_direct_gap_eV": 1.15, "least_direct_gap_at": "near k = (0, 0, 0.89)", "band_gap_with_spin_orbit_eV": 0.9, "least_direct_gap_with_spin_orbit_eV": 1.12}, "ground_state": {"method": "r²SCAN+rVV10", "program": "dft", "energy_above_hull_meV_per_atom": 18, "band_gap_eV": 0.55, "band_gap_with_spin_orbit_eV": 0.55, "magnetic_order": "none"}, "run_times": {"this_property": ["HSE06 single point with band energies, 2 runs (5 atoms): 5 s (32 k-points, bands at 3 k-points) and 6 s (147 k-points, bands at 8 k-points) on 16 vCPUs.", "HSE06+SOC single point with band energies (5 atoms, 32 k-points, bands at 3 k-points): 2.9 min on 16 vCPUs (Intel Xeon).", "Together these used 49 vCPU-minutes."]}}